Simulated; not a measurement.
{"formula": "Y3P", "space_group": "Pnma", "property": "Bader charges", "method": {"name": "r²SCAN+rVV10, with Bader's analysis of the density", "program": "our DFT code", "known_error": "In our tests on over 100 crystals, our DFT code's and VASP's mean charges of an element differed by 0.01 e in the median, and by about 0.3 e at most, in perchlorates, where our DFT code's match a calculation with all the electrons."}, "notes": ["Sites are numbered by element in the order of the structure's list, and are given only where an element's atoms differ by 0.05 e or more.", "A Bader charge is not an oxidation state: in a salt it's usually smaller, and in an alloy it also counts how the atoms share the space.", "Our own script averages the atoms' charges, and gives any maximum of the density on a bond between two like atoms of a non-metal or metalloid to those atoms.", "Electrons between the atoms, as in an electride, count as an atom's unless the density has a maximum there."], "caution": "The crystal's structure or ground state is in some doubt; see the notes after the results.", "values": {"mean_charges_e": {"Y": 0.74, "P": -2.21}, "charges_of_unlike_sites_e": {"Y1": 0.8, "Y2": 0.71}, "mean_basin_volumes_Å3": {"Y": 24.8, "P": 31.1}}, "structure": {"cell": {"a": 7.278, "b": 9.214, "c": 6.292}, "sites": [["Y", "4c", 0.0267, 0.25, 0.148], ["Y", "8d", 0.1745, 0.0536, 0.6502], ["P", "4c", 0.3693, 0.25, 0.9295]], "relaxed_in": "r²SCAN+rVV10", "starting_structure": "a guess, made by putting other elements into another crystal's structure, and relaxing or resizing it with learned potentials"}, "ground_state": {"method": "r²SCAN+rVV10", "program": "our DFT code", "energy_above_hull_meV_per_atom": 64, "magnetic_order": "none"}, "notes_on_the_results": {"notes": ["The remaining notes are on the crystal's structure and ground state.", "Learned potentials relaxed some other structures of this formula and put them higher, and DFT didn't calculate them, so one may still be lower."]}, "run_times": {"this_property": ["Our DFT code, r²SCAN+rVV10 single point with Bader charges (16 atoms, 200 k-points): 18 s on 16 vCPUs (AMD EPYC)."]}}